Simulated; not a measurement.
{"material": "Pna2₁ LiB₃O₅(100) on Pnma Na₂S₅(011)", "family": "junctions of semiconductors and insulators", "design": {"substrate": "Na2S5", "film": "LiB3O5", "fit": 1}, "method": "One abrupt interface between two stoichiometric slabs in vacuum, at 0 K, with the film strained to the substrate. Indices are on the axes of each space group's standard setting. Each crystal was relaxed beforehand in r²SCAN+rVV10 in VASP. The learned potential PET-MAD ranked its faces and endings, and with D3 chose the arrangement, and but for magnetic metals and some other magnets set the film's thinning and inner displacements and each slab's far face, which DFT holds as they are. r²SCAN+rVV10 in our DFT code (PAW, 480 eV, dipole correction) relaxed up to 6 Å on each side of the interface, and the same atoms of each slab alone, for up to three pairs of endings. The values are those of the pair with the highest work of separation less the cost of its two cuts, which is the potential's less what the bare slabs gain in DFT. Band edges are those of the unstrained bulk crystals in HSE06, plus any spin–orbit shift from r²SCAN in VASP, lined up by the atoms' potentials in each slab's middle, and followed to the interface along any field there.", "check_against_measurements": {"summary": "The valence offsets were compared with published measurements on 103 pairs, whatever face was measured, and the conduction offsets on 40, many of them derived from measured gaps. They were 0.91 and 0.93 eV off (root mean square). Half of the valence offsets were within 0.38 eV, but 19 missed by over 1 eV, and the worst by 3.9 eV. Sorted afterwards, those with a face that is said to be made neutral by a partly filled plane, or with a warning of a field, did no better than predicting no change, and those with a gap of over 6 eV were about 1.2 eV off. The work and the dipole are unchecked. About a fifth of the library was added after this comparison: most of its magnets, ordered alloys and semimetals, every crystal of over 24 atoms, and those with Pr, Nd or a noble gas.", "properties": {"valence offset": {"bar": "missed, with a mean error in a change of 0.92 eV, against a bar of 0.35 and 1.76 for predicting no change", "least_change_taken_as_resolved": "0.95 eV"}, "conduction offset": {"bar": "missed, with a mean error in a change of 0.70 eV, against a bar of 0.35 and 1.42 for predicting no change", "least_change_taken_as_resolved": "0.95 eV"}}}, "warnings": ["Only those faces of Na₂S₅ that have small cells were tried, so it may have one of lower energy.", "Only those faces of LiB₃O₅ that have small cells were tried, so it may have one of lower energy.", "Nothing tests how far the two crystals would react in time, or whether this interface could be grown. Other faces, endings or oxygen contents can give very different values."], "caution": "Some of these results are doubtful; see the notes after them.", "substrate": {"formula": "Na2S5", "space_group": "Pnma", "lattice_lengths_A": [7.573, 14.385, 5.74], "face": "(011)", "cells_in_the_ending": 1, "outer_planes_before_relaxing": "NaS₄, S₄ at 1.5 Å, Na₂S₂ at 2.5 Å, Na₄ at 2.9 Å (the cut goes through a plane of Na₂S₈, and leaves it partly filled, with NaS₄)", "on_the_relaxed_bare_face": "each element's outermost atom lies at a depth of 0.0 Å for S and 0.7 Å for Na", "hse06_gap_eV": 2.78, "r2scan_rvv10_gap_without_spin_orbit_coupling_eV": 1.96, "spin_orbit_coupling_included": false, "bare_ionisation_energy_eV": 5.29, "bare_electron_affinity_eV": 2.51}, "film": {"formula": "LiB3O5", "space_group": "Pna2_1", "lattice_lengths_A": [8.302, 7.328, 5.168], "face": "(100)", "cells_in_the_ending": 1, "outer_planes_before_relaxing": "LiO, B at 1.1 Å, O₂ at 1.6 Å, BO at 2.3 Å (the cut goes through a plane of LiO₂, and leaves it partly filled, with LiO)", "on_the_relaxed_bare_face": "each element's outermost atom lies at a depth of 0.0 Å for O, 0.2 Å for Li and 0.9 Å for B", "note": "The lattice lengths are the unstrained crystal's, and the bare levels the strained film's.", "hse06_gap_eV": 8.42, "r2scan_rvv10_gap_without_spin_orbit_coupling_eV": 7.15, "spin_orbit_coupling_included": false, "bare_ionisation_energy_eV": 9.25, "bare_electron_affinity_eV": 0.83}, "fit": "3 cells of LiB₃O₅(100) on 1 of Na₂S₅(011), with [010] along [100], in 117.3 Å² and 382 atoms; the film is strained by +3.4% and −0.1% in the plane and −0.6% along its normal", "values": {"valence_offset_eV": -4.45, "conduction_offset_eV": 1.19, "work_of_separation_J_per_m2": 0.46, "shortest_distance_across_A": 2.3, "interface_dipole_eV": -0.49, "alignment": "straddling (type I), with the lower conduction edge in Na₂S₅ and the higher valence edge in Na₂S₅"}, "standard_errors": {}, "definitions": {"valence_offset_eV": "The film's valence edge less the substrate's.", "conduction_offset_eV": "The film's conduction edge less the substrate's.", "work_of_separation_J_per_m2": "The energy to part the interface into two relaxed slabs, with the film still strained.", "shortest_distance_across_A": "The shortest distance between an atom of the substrate and one of the film.", "interface_dipole_eV": "How far joining raises the film's levels against the substrate's, from where a common vacuum level puts them."}, "search": ["the learned potential PET-MAD, with D3's dispersion, relaxed 64 placings of 2 pairs of endings, and has a work of separation of 0.53 J/m² for this one", "Na₂S₅ ends, before relaxing and in one cell of its face, in NaS₄, S₄ at 1.5 Å, Na₂S₂ at 2.5 Å, Na₄ at 2.9 Å (the cut goes through a plane of Na₂S₈, and leaves it partly filled, with NaS₄)", "LiB₃O₅ ends, before relaxing and in one cell of its face, in LiO, B at 1.1 Å, O₂ at 1.6 Å, BO at 2.3 Å (the cut goes through a plane of LiO₂, and leaves it partly filled, with LiO)"], "other_endings": ["in the same DFT with LiB₃O₅ ending in O, B at 0.4 Å, BO at 0.7 Å, LiO₂ at 1.2 Å (the cut goes through a plane of O₂, and leaves it partly filled, with O), which ranks 0.09 J/m² behind: valence offset −3.13 eV, conduction offset +2.51 eV, dipole +0.38 eV and work of separation 0.26 J/m², with a bare ionisation energy of 8.80 eV for LiB₃O₅ and B–S nearest across (its joined cell's furthest atom, of S, moved 0.88 Å)"], "bonding": "shortest distance across 2.30 Å (O–Na, the film's atom first); contacts within 1.17 times their covalent radii and 0.7 Å of both atoms' shortest: O–Na 5.1 per nm² at 2.30–2.67 Å, Li–S 2.6 per nm² at 2.41–2.51 Å, B–Na 0.9 per nm² at 2.84 Å, Li–Na 0.9 per nm² at 3.06 Å", "structure": {"cell_A": [[7.573, 0.0, 0.0], [0.0, 15.488, 0.0], [0.0, 0.0, 57.6]], "symbols": "S S Na S S S S S S S S Na Na Na Na Na Na S S S S S S S S S S Na Na S S S S S S S S S S Na Na Na Na Na Na S S S S S S S S S S Na Na S S S S S S S S S S Na Na Na Na Na Na S S S S S S S S S S Na Na S S S S S S S S S S Na Na Na Na Na Na S S S S S S S S Na S S O Li B O O O B B O O B B O O O Li O B B O Li O O O B B O O B B O O O Li O B B O Li O O O B B O O B B O O O Li O B B O Li O O O B B O O B B O O O Li O B B O Li O O O B B O O B B O O O B Li O O Li B O O O B B O O B B O O O Li O B B O Li O O O B B O O B B O O O Li O B B O Li O O O B B O O B B O O O Li O B B O Li O O O B B O O B B O O O Li O B B O Li O O O B B O O B B O O O B Li O O Li B O O O B B O O B B O O O Li O B B O Li O O O B B O O B B O O O Li O B B O Li O O O B B O O B B O O O Li O B B O Li O O O B B O O B B O O O Li O B B O Li O O O B B O O B B O O O B Li O", "substrate_atoms": 112, "positions_from_the_learned_potential_A": [[5.11, 3.13, 6.79], [6.46, 11.02, 6.64], [7.29, 7.17, 7.47], [7.16, 12.92, 6.88], [4.28, 5.03, 6.93], [4.23, 1.88, 8.16], [7.28, 9.83, 8.16], [6.08, 13.82, 8.36], [5.2, 5.99, 8.53], [2.26, 14.19, 9.33], [1.57, 6.33, 9.28], [7.1, 4.09, 9.5], [4.17, 12.02, 9.31], [3.79, 8.11, 9.75], [7.52, 0.33, 9.67], [0.38, 12.16, 9.78], [3.39, 4.19, 9.81], [5.28, 2.03, 9.93], [6.04, 9.83, 9.8], [1.5, 2.4, 10.86], [2.23, 10.21, 10.77], [3.45, 14.32, 10.98], [0.34, 6.54, 10.94], [4.85, 5.18, 12.15], [6.5, 12.93, 12.16], [0.32, 3.41, 12.22], [3.45, 11.14, 12.15], [7.56, 9.17, 12.25], [3.78, 1.38, 12.29], [7.26, 14.85, 12.4], [4.1, 7.1, 12.41], [2.7, 13.05, 12.46], [1.1, 5.32, 12.43], [4.1, 3.97, 13.66], [7.26, 11.71, 13.66], [6.03, 0.35, 13.73], [5.33, 8.1, 13.73], [2.25, 0.71, 14.63], [1.54, 8.46, 14.63], [7.18, 6.2, 14.73], [4.18, 13.95, 14.73], [3.79, 10.17, 14.97], [0.0, 2.43, 14.97], [0.39, 14.14, 15.2], [3.39, 6.39, 15.2], [5.33, 4.14, 15.3], [6.03, 11.89, 15.3], [1.54, 4.5, 16.2], [2.25, 12.24, 16.2], [3.48, 0.88, 16.27], [0.31, 8.63, 16.27], [4.87, 7.31, 17.5], [6.49, 15.05, 17.5], [0.31, 5.51, 17.52], [3.48, 13.25, 17.52], [0.0, 11.23, 17.63], [3.79, 3.49, 17.63], [7.26, 1.47, 17.74], [4.1, 9.22, 17.74], [2.71, 15.16, 17.76], [1.08, 7.41, 17.76], [4.1, 6.1, 18.99], [7.26, 13.84, 18.99], [6.03, 2.48, 19.06], [5.33, 10.22, 19.06], [2.25, 2.84, 19.96], [1.54, 10.58, 19.96], [7.18, 8.33, 20.06], [4.18, 0.59, 20.06], [3.79, 12.3, 20.3], [0.0, 4.55, 20.3], [0.39, 0.78, 20.54], [3.39, 8.52, 20.54], [5.33, 6.27, 20.64], [6.03, 14.01, 20.64], [1.54, 6.63, 21.54], [2.25, 14.37, 21.54], [3.48, 3.01, 21.6], [0.31, 10.76, 21.6], [4.87, 9.49, 22.69], [6.43, 1.56, 22.7], [0.32, 7.6, 22.89], [3.47, 15.38, 22.86], [0.07, 13.24, 22.92], [3.81, 5.57, 22.99], [7.01, 3.5, 23.09], [4.15, 11.4, 23.05], [2.76, 1.81, 23.15], [1.06, 9.51, 23.1], [4.15, 8.26, 24.18], [7.39, 0.28, 24.03], [5.8, 4.24, 24.58], [5.44, 12.31, 24.35], [2.07, 4.88, 25.05], [1.7, 12.47, 25.22], [7.3, 10.53, 25.96], [4.59, 2.27, 26.59], [3.79, 14.36, 25.51], [7.32, 6.26, 25.8], [0.5, 2.65, 25.67], [3.94, 10.69, 26.12], [5.53, 8.37, 25.7], [6.38, 0.2, 25.81], [1.81, 8.7, 27.22], [1.97, 1.15, 27.56], [3.23, 5.05, 26.72], [1.33, 13.16, 27.12], [1.54, 10.09, 28.74], [2.79, 2.56, 28.83], [4.32, 7.35, 27.94], [2.12, 4.38, 28.35], [2.47, 11.92, 28.34], [2.14, 8.65, 50.96], [3.09, 10.1, 50.72], [1.75, 7.81, 50.08], [2.34, 11.68, 49.89], [0.73, 8.07, 49.1], [3.31, 10.14, 48.51], [2.34, 11.04, 48.68], [0.53, 12.46, 48.02], [1.31, 11.32, 47.76], [4.99, 8.62, 47.67], [3.89, 9.54, 47.32], [6.19, 8.67, 47.08], [7.15, 7.63, 47.08], [2.79, 8.78, 46.64], [4.35, 10.58, 46.4], [1.09, 9.87, 46.35], [6.59, 9.75, 46.29], [5.56, 10.59, 45.82], [3.1, 7.98, 45.59], [2.1, 12.25, 45.17], [0.05, 7.12, 44.89], [4.28, 8.01, 44.94], [5.85, 11.38, 44.74], [1.52, 10.18, 44.41], [2.48, 11.17, 44.39], [4.76, 12.12, 44.06], [3.65, 11.17, 43.69], [7.44, 8.59, 43.57], [0.97, 9.54, 43.2], [6.26, 8.59, 42.87], [5.31, 7.59, 42.86], [2.07, 8.78, 42.55], [0.51, 10.58, 42.3], [3.85, 9.76, 42.28], [5.92, 9.64, 42.04], [6.91, 10.53, 41.63], [1.79, 7.98, 41.49], [2.8, 12.28, 41.06], [4.86, 7.16, 40.84], [0.6, 7.97, 40.85], [6.63, 11.33, 40.57], [3.38, 10.21, 40.26], [2.43, 11.21, 40.25], [0.14, 12.11, 39.93], [1.26, 11.17, 39.56], [5.04, 8.59, 39.45], [3.92, 9.53, 39.08], [6.22, 8.63, 38.76], [7.17, 7.63, 38.75], [2.84, 8.75, 38.44], [4.39, 10.55, 38.16], [1.07, 9.74, 38.17], [6.59, 9.7, 37.95], [5.58, 10.56, 37.52], [3.13, 7.95, 37.38], [2.13, 12.23, 36.98], [0.06, 7.18, 36.73], [4.3, 8.01, 36.71], [5.86, 11.37, 36.46], [1.52, 10.18, 36.16], [2.48, 11.17, 36.14], [4.76, 12.12, 35.81], [3.65, 11.17, 35.44], [7.44, 8.59, 35.32], [0.97, 9.54, 34.95], [6.26, 8.59, 34.62], [5.31, 7.59, 34.61], [2.07, 8.77, 34.27], [0.5, 10.56, 34.04], [3.89, 9.49, 34.49], [5.87, 9.65, 33.82], [6.88, 10.55, 33.42], [1.79, 7.98, 33.19], [2.77, 12.31, 32.73], [4.86, 7.23, 32.7], [0.58, 7.99, 32.62], [6.54, 11.37, 32.37], [3.32, 10.22, 31.84], [2.37, 11.25, 31.93], [0.06, 12.12, 31.71], [1.17, 11.21, 31.35], [5.07, 8.72, 31.23], [4.34, 9.91, 30.99], [6.07, 8.45, 30.31], [7.1, 7.63, 30.51], [4.66, 10.71, 29.95], [6.01, 9.01, 29.04], [5.52, 10.35, 28.89], [7.52, 7.57, 28.56], [5.83, 11.13, 27.89], [2.14, 3.49, 50.96], [3.09, 4.93, 50.72], [1.75, 2.65, 50.08], [2.34, 6.52, 49.89], [0.73, 2.91, 49.1], [3.31, 4.97, 48.51], [2.34, 5.88, 48.68], [0.53, 7.3, 48.02], [1.31, 6.16, 47.76], [4.99, 3.45, 47.67], [3.89, 4.37, 47.32], [6.19, 3.51, 47.08], [7.15, 2.47, 47.08], [2.79, 3.62, 46.64], [4.35, 5.41, 46.4], [1.09, 4.71, 46.35], [6.59, 4.59, 46.29], [5.56, 5.42, 45.82], [3.1, 2.82, 45.59], [2.1, 7.09, 45.17], [0.05, 1.96, 44.89], [4.28, 2.84, 44.94], [5.85, 6.21, 44.74], [1.52, 5.02, 44.41], [2.48, 6.01, 44.39], [4.76, 6.96, 44.06], [3.65, 6.01, 43.69], [7.44, 3.43, 43.57], [0.97, 4.38, 43.2], [6.26, 3.43, 42.87], [5.31, 2.43, 42.86], [2.07, 3.62, 42.55], [0.51, 5.42, 42.3], [3.85, 4.59, 42.28], [5.92, 4.48, 42.04], [6.91, 5.37, 41.63], [1.79, 2.81, 41.49], [2.8, 7.11, 41.06], [4.86, 2.0, 40.84], [0.6, 2.81, 40.85], [6.63, 6.17, 40.57], [3.38, 5.05, 40.26], [2.43, 6.05, 40.25], [0.14, 6.94, 39.93], [1.26, 6.01, 39.56], [5.04, 3.43, 39.45], [3.92, 4.36, 39.08], [6.22, 3.47, 38.76], [7.17, 2.47, 38.75], [2.84, 3.59, 38.44], [4.39, 5.39, 38.16], [1.07, 4.57, 38.17], [6.59, 4.53, 37.95], [5.58, 5.4, 37.52], [3.13, 2.79, 37.38], [2.13, 7.06, 36.98], [0.06, 2.01, 36.73], [4.3, 2.84, 36.71], [5.86, 6.2, 36.46], [1.52, 5.02, 36.16], [2.48, 6.01, 36.14], [4.76, 6.96, 35.81], [3.65, 6.01, 35.44], [7.44, 3.43, 35.32], [0.97, 4.38, 34.95], [6.26, 3.43, 34.62], [5.31, 2.43, 34.61], [2.06, 3.63, 34.25], [0.49, 5.42, 34.07], [3.89, 4.28, 34.56], [5.89, 4.49, 33.81], [6.9, 5.38, 33.4], [1.78, 2.87, 33.16], [2.84, 7.18, 32.68], [4.9, 2.24, 32.59], [0.57, 2.88, 32.56], [6.6, 6.2, 32.35], [3.48, 5.24, 31.59], [2.46, 6.17, 31.78], [0.11, 6.98, 31.7], [1.23, 6.11, 31.28], [5.22, 3.69, 31.03], [4.51, 4.87, 30.76], [6.29, 3.34, 30.18], [7.13, 2.31, 30.46], [4.89, 5.67, 29.71], [6.5, 4.04, 29.02], [5.98, 5.31, 28.83], [7.46, 1.34, 28.68], [6.42, 6.18, 27.96], [2.14, 13.81, 50.96], [3.09, 15.26, 50.72], [1.75, 12.98, 50.08], [2.34, 1.36, 49.89], [0.73, 13.23, 49.1], [3.31, 15.3, 48.51], [2.34, 0.72, 48.68], [0.53, 2.13, 48.02], [1.31, 1.0, 47.76], [4.99, 13.78, 47.67], [3.89, 14.7, 47.32], [6.19, 13.83, 47.08], [7.15, 12.8, 47.08], [2.79, 13.94, 46.64], [4.35, 0.25, 46.4], [1.09, 15.03, 46.35], [6.59, 14.91, 46.29], [5.56, 0.26, 45.82], [3.1, 13.14, 45.59], [2.1, 1.93, 45.17], [0.05, 12.29, 44.89], [4.28, 13.17, 44.94], [5.85, 1.05, 44.74], [1.52, 15.34, 44.41], [2.48, 0.85, 44.39], [4.76, 1.8, 44.06], [3.65, 0.85, 43.69], [7.44, 13.76, 43.57], [0.97, 14.7, 43.2], [6.26, 13.75, 42.87], [5.31, 12.76, 42.86], [2.07, 13.94, 42.55], [0.51, 0.26, 42.3], [3.85, 14.92, 42.28], [5.92, 14.81, 42.04], [6.91, 0.21, 41.63], [1.79, 13.14, 41.49], [2.8, 1.95, 41.06], [4.86, 12.32, 40.84], [0.6, 13.13, 40.85], [6.63, 1.01, 40.57], [3.38, 15.37, 40.26], [2.43, 0.88, 40.25], [0.14, 1.78, 39.93], [1.26, 0.85, 39.56], [5.04, 13.76, 39.45], [3.92, 14.69, 39.08], [6.22, 13.79, 38.76], [7.17, 12.79, 38.75], [2.84, 13.92, 38.44], [4.39, 0.23, 38.16], [1.07, 14.9, 38.17], [6.59, 14.86, 37.95], [5.58, 0.23, 37.52], [3.13, 13.12, 37.38], [2.13, 1.9, 36.98], [0.06, 12.34, 36.73], [4.3, 13.17, 36.71], [5.86, 1.04, 36.46], [1.52, 15.34, 36.16], [2.48, 0.85, 36.14], [4.76, 1.8, 35.81], [3.65, 0.85, 35.44], [7.44, 13.76, 35.32], [0.97, 14.7, 34.95], [6.26, 13.75, 34.62], [5.31, 12.76, 34.61], [2.05, 13.94, 34.28], [0.5, 0.27, 34.06], [3.84, 14.84, 34.17], [5.89, 14.84, 33.85], [6.88, 0.25, 33.44], [1.75, 13.17, 33.2], [2.79, 2.0, 32.69], [4.81, 12.36, 32.75], [0.54, 13.18, 32.61], [6.56, 1.07, 32.39], [3.27, 15.28, 32.09], [2.36, 0.88, 31.99], [0.1, 1.79, 31.7], [1.18, 0.84, 31.4], [5.04, 13.83, 31.33], [4.17, 14.91, 31.13], [6.06, 13.62, 30.4], [7.03, 12.71, 30.5], [4.24, 0.18, 30.02], [6.03, 14.34, 29.22], [5.28, 0.08, 29.08], [6.75, 12.67, 28.34], [5.62, 1.03, 28.27]], "relaxed_positions_A": [[5.11, 3.13, 6.79], [6.46, 11.02, 6.64], [7.29, 7.17, 7.47], [7.16, 12.92, 6.88], [4.28, 5.03, 6.93], [4.23, 1.88, 8.16], [7.28, 9.83, 8.16], [6.08, 13.82, 8.36], [5.2, 5.99, 8.53], [2.26, 14.19, 9.33], [1.57, 6.33, 9.28], [7.1, 4.09, 9.5], [4.17, 12.02, 9.31], [3.79, 8.11, 9.75], [7.52, 0.33, 9.67], [0.38, 12.16, 9.78], [3.39, 4.19, 9.81], [5.28, 2.03, 9.93], [6.04, 9.83, 9.8], [1.5, 2.4, 10.86], [2.23, 10.21, 10.77], [3.45, 14.32, 10.98], [0.34, 6.54, 10.94], [4.85, 5.18, 12.15], [6.5, 12.93, 12.16], [0.32, 3.41, 12.22], [3.45, 11.14, 12.15], [7.56, 9.17, 12.25], [3.78, 1.38, 12.29], [7.26, 14.85, 12.4], [4.1, 7.1, 12.41], [2.7, 13.05, 12.46], [1.1, 5.32, 12.43], [4.1, 3.97, 13.66], [7.26, 11.71, 13.66], [6.03, 0.35, 13.73], [5.33, 8.1, 13.73], [2.25, 0.71, 14.63], [1.54, 8.46, 14.63], [7.18, 6.2, 14.73], [4.18, 13.95, 14.73], [3.79, 10.17, 14.97], [0.0, 2.43, 14.97], [0.39, 14.14, 15.2], [3.39, 6.39, 15.2], [5.33, 4.14, 15.3], [6.03, 11.89, 15.3], [1.54, 4.5, 16.2], [2.25, 12.24, 16.2], [3.48, 0.88, 16.27], [0.31, 8.63, 16.27], [4.87, 7.31, 17.5], [6.49, 15.05, 17.5], [0.31, 5.51, 17.52], [3.48, 13.25, 17.52], [0.0, 11.23, 17.63], [3.79, 3.49, 17.63], [7.26, 1.47, 17.74], [4.1, 9.22, 17.74], [2.71, 15.16, 17.76], [1.08, 7.41, 17.76], [4.1, 6.1, 18.99], [7.26, 13.84, 18.99], [6.03, 2.48, 19.06], [5.33, 10.22, 19.06], [2.25, 2.84, 19.96], [1.54, 10.58, 19.96], [7.18, 8.33, 20.06], [4.18, 0.59, 20.06], [3.79, 12.3, 20.3], [0.0, 4.55, 20.3], [0.39, 0.78, 20.54], [3.39, 8.52, 20.54], [5.33, 6.27, 20.64], [6.03, 14.01, 20.64], [1.54, 6.63, 21.54], [2.25, 14.37, 21.54], [3.48, 3.01, 21.6], [0.31, 10.76, 21.6], [4.86, 9.5, 22.73], [6.41, 1.49, 22.76], [0.31, 7.61, 22.88], [3.47, 15.4, 22.83], [0.07, 13.23, 22.89], [3.79, 5.56, 22.97], [6.98, 3.43, 23.16], [4.16, 11.39, 23.12], [2.72, 1.82, 23.11], [1.05, 9.52, 23.13], [4.14, 8.26, 24.21], [7.4, 0.23, 24.09], [5.72, 4.16, 24.62], [5.48, 12.35, 24.4], [1.99, 5.02, 25.06], [1.7, 12.54, 25.28], [7.32, 10.52, 25.84], [4.76, 2.34, 26.72], [3.84, 14.39, 25.4], [7.15, 6.19, 25.83], [0.77, 2.56, 25.49], [3.92, 10.74, 26.16], [5.51, 8.41, 25.75], [6.41, 0.2, 25.9], [1.76, 8.8, 27.3], [2.1, 1.26, 27.62], [3.23, 5.02, 26.68], [1.27, 13.16, 27.2], [1.55, 10.15, 28.88], [2.75, 2.71, 28.94], [4.19, 7.35, 27.86], [2.05, 4.53, 28.34], [2.45, 11.95, 28.43], [2.13, 8.67, 51.0], [3.07, 10.11, 50.76], [1.74, 7.83, 50.11], [2.32, 11.7, 49.93], [0.72, 8.09, 49.13], [3.3, 10.15, 48.54], [2.32, 11.06, 48.72], [0.51, 12.48, 48.05], [1.3, 11.34, 47.79], [4.98, 8.63, 47.71], [3.87, 9.55, 47.36], [6.17, 8.69, 47.12], [7.13, 7.65, 47.12], [2.77, 8.79, 46.68], [4.33, 10.59, 46.43], [1.07, 9.88, 46.39], [6.57, 9.76, 46.33], [5.54, 10.6, 45.85], [3.08, 7.99, 45.63], [2.08, 12.27, 45.21], [0.03, 7.14, 44.92], [4.26, 8.02, 44.98], [5.84, 11.39, 44.78], [1.51, 10.2, 44.44], [2.46, 11.19, 44.43], [4.74, 12.14, 44.1], [3.63, 11.19, 43.72], [7.42, 8.61, 43.61], [0.96, 9.56, 43.24], [6.25, 8.61, 42.91], [5.29, 7.61, 42.89], [2.06, 8.8, 42.59], [0.5, 10.6, 42.33], [3.83, 9.77, 42.31], [5.9, 9.66, 42.07], [6.9, 10.55, 41.67], [1.78, 7.99, 41.52], [2.79, 12.29, 41.1], [4.84, 7.17, 40.88], [0.59, 7.98, 40.89], [6.61, 11.35, 40.6], [3.36, 10.23, 40.3], [2.42, 11.22, 40.29], [0.12, 12.12, 39.97], [1.24, 11.19, 39.6], [5.03, 8.61, 39.48], [3.91, 9.54, 39.11], [6.2, 8.64, 38.8], [7.15, 7.64, 38.78], [2.82, 8.77, 38.48], [4.37, 10.57, 38.2], [1.05, 9.75, 38.2], [6.57, 9.71, 37.99], [5.56, 10.58, 37.56], [3.11, 7.97, 37.41], [2.11, 12.24, 37.01], [0.04, 7.19, 36.77], [4.28, 8.02, 36.75], [5.84, 11.38, 36.49], [1.51, 10.2, 36.19], [2.46, 11.19, 36.18], [4.74, 12.14, 35.85], [3.63, 11.19, 35.47], [7.42, 8.61, 35.36], [0.96, 9.56, 34.99], [6.25, 8.61, 34.66], [5.29, 7.61, 34.64], [2.07, 8.81, 34.31], [0.49, 10.6, 34.11], [3.83, 9.72, 34.18], [5.88, 9.69, 33.88], [6.87, 10.59, 33.47], [1.78, 8.02, 33.23], [2.78, 12.36, 32.78], [4.87, 7.31, 32.67], [0.57, 8.02, 32.66], [6.55, 11.4, 32.43], [3.35, 10.28, 31.9], [2.37, 11.3, 31.96], [0.06, 12.18, 31.74], [1.16, 11.24, 31.42], [5.07, 8.78, 31.24], [4.35, 9.97, 31.0], [6.11, 8.51, 30.33], [7.11, 7.64, 30.54], [4.69, 10.8, 29.99], [6.08, 9.12, 29.09], [5.56, 10.44, 28.91], [7.45, 7.65, 28.49], [5.8, 11.2, 27.89], [2.13, 3.5, 51.0], [3.07, 4.95, 50.76], [1.74, 2.67, 50.11], [2.32, 6.54, 49.93], [0.72, 2.92, 49.13], [3.3, 4.99, 48.54], [2.32, 5.9, 48.72], [0.51, 7.31, 48.05], [1.3, 6.18, 47.79], [4.98, 3.47, 47.71], [3.87, 4.39, 47.36], [6.17, 3.52, 47.12], [7.13, 2.49, 47.12], [2.77, 3.63, 46.68], [4.33, 5.43, 46.43], [1.07, 4.72, 46.39], [6.57, 4.6, 46.33], [5.54, 5.44, 45.85], [3.08, 2.83, 45.63], [2.08, 7.11, 45.21], [0.03, 1.98, 44.92], [4.26, 2.86, 44.98], [5.84, 6.23, 44.78], [1.51, 5.03, 44.44], [2.46, 6.03, 44.43], [4.74, 6.98, 44.1], [3.63, 6.02, 43.72], [7.42, 3.45, 43.61], [0.96, 4.39, 43.24], [6.25, 3.44, 42.91], [5.29, 2.45, 42.89], [2.06, 3.64, 42.59], [0.5, 5.43, 42.33], [3.83, 4.61, 42.31], [5.9, 4.5, 42.07], [6.9, 5.39, 41.67], [1.78, 2.83, 41.52], [2.79, 7.13, 41.1], [4.84, 2.01, 40.88], [0.59, 2.82, 40.89], [6.61, 6.19, 40.6], [3.36, 5.06, 40.3], [2.42, 6.06, 40.29], [0.12, 6.96, 39.97], [1.24, 6.03, 39.6], [5.03, 3.45, 39.48], [3.91, 4.38, 39.11], [6.2, 3.48, 38.8], [7.15, 2.48, 38.78], [2.82, 3.61, 38.48], [4.37, 5.4, 38.2], [1.05, 4.59, 38.2], [6.57, 4.55, 37.99], [5.56, 5.41, 37.56], [3.11, 2.81, 37.41], [2.11, 7.08, 37.01], [0.04, 2.03, 36.77], [4.28, 2.86, 36.75], [5.84, 6.22, 36.49], [1.51, 5.03, 36.19], [2.46, 6.03, 36.18], [4.74, 6.98, 35.85], [3.63, 6.02, 35.47], [7.42, 3.45, 35.36], [0.96, 4.39, 34.99], [6.25, 3.44, 34.66], [5.29, 2.45, 34.64], [2.06, 3.65, 34.3], [0.48, 5.44, 34.1], [3.87, 4.46, 34.32], [5.88, 4.52, 33.85], [6.89, 5.42, 33.43], [1.77, 2.85, 33.22], [2.82, 7.2, 32.73], [4.89, 2.22, 32.54], [0.57, 2.86, 32.64], [6.59, 6.23, 32.38], [3.44, 5.19, 31.71], [2.44, 6.16, 31.86], [0.12, 7.0, 31.72], [1.22, 6.1, 31.33], [5.19, 3.68, 31.11], [4.47, 4.85, 30.86], [6.27, 3.35, 30.25], [7.14, 2.35, 30.5], [4.83, 5.69, 29.85], [6.45, 4.09, 29.12], [5.91, 5.36, 28.94], [7.51, 1.46, 28.67], [6.31, 6.24, 28.06], [2.13, 13.83, 51.0], [3.07, 15.27, 50.76], [1.74, 12.99, 50.11], [2.32, 1.38, 49.93], [0.72, 13.25, 49.13], [3.3, 15.32, 48.54], [2.32, 0.73, 48.72], [0.51, 2.15, 48.05], [1.3, 1.01, 47.79], [4.98, 13.8, 47.71], [3.87, 14.72, 47.36], [6.17, 13.85, 47.12], [7.13, 12.81, 47.12], [2.77, 13.96, 46.68], [4.33, 0.27, 46.43], [1.07, 15.05, 46.39], [6.57, 14.93, 46.33], [5.54, 0.28, 45.85], [3.08, 13.16, 45.63], [2.08, 1.94, 45.21], [0.03, 12.3, 44.92], [4.26, 13.19, 44.98], [5.84, 1.07, 44.78], [1.51, 15.36, 44.44], [2.46, 0.86, 44.43], [4.74, 1.81, 44.1], [3.63, 0.86, 43.72], [7.42, 13.77, 43.61], [0.96, 14.72, 43.24], [6.25, 13.77, 42.91], [5.29, 12.77, 42.89], [2.06, 13.96, 42.59], [0.5, 0.27, 42.33], [3.83, 14.94, 42.31], [5.9, 14.82, 42.07], [6.9, 0.22, 41.67], [1.78, 13.15, 41.52], [2.79, 1.97, 41.1], [4.84, 12.34, 40.88], [0.59, 13.15, 40.89], [6.61, 1.02, 40.6], [3.36, 15.39, 40.3], [2.42, 0.9, 40.29], [0.12, 1.8, 39.97], [1.24, 0.86, 39.6], [5.03, 13.77, 39.48], [3.91, 14.7, 39.11], [6.2, 13.81, 38.8], [7.15, 12.81, 38.78], [2.82, 13.93, 38.48], [4.37, 0.24, 38.2], [1.05, 14.91, 38.2], [6.57, 14.87, 37.99], [5.56, 0.25, 37.56], [3.11, 13.13, 37.41], [2.11, 1.92, 37.01], [0.04, 12.35, 36.77], [4.28, 13.18, 36.75], [5.84, 1.06, 36.49], [1.51, 15.36, 36.19], [2.46, 0.86, 36.18], [4.74, 1.81, 35.85], [3.63, 0.86, 35.47], [7.42, 13.77, 35.36], [0.96, 14.72, 34.99], [6.25, 13.77, 34.66], [5.29, 12.77, 34.64], [2.05, 13.96, 34.34], [0.48, 0.28, 34.1], [3.81, 14.89, 34.15], [5.87, 14.86, 33.88], [6.86, 0.26, 33.46], [1.75, 13.2, 33.24], [2.79, 1.99, 32.77], [4.83, 12.42, 32.72], [0.54, 13.21, 32.67], [6.55, 1.08, 32.42], [3.25, 15.27, 32.14], [2.35, 0.87, 32.04], [0.1, 1.8, 31.73], [1.17, 0.83, 31.43], [5.01, 13.83, 31.35], [4.18, 14.94, 31.19], [6.03, 13.61, 30.39], [7.06, 12.78, 30.56], [4.31, 0.29, 30.15], [5.95, 14.32, 29.21], [5.32, 0.13, 29.18], [6.42, 12.96, 27.8], [5.71, 1.09, 28.41]], "largest_force_eV_per_A": 0.209}, "notes_on_the_results": {"warnings": ["Na₂S₅'s bare levels, and so the dipole, are those of its partly filled plane, and may be far from a real surface's. So may the line-up, where the crystals hardly bond.", "LiB₃O₅'s bare levels, and so the dipole, are those of its partly filled plane, and may be far from a real surface's. So may the line-up, where the crystals hardly bond.", "The joined cell has rearranged, moving an atom of Na in Na₂S₅ by 1.5 Å and an atom of Li in LiB₃O₅ by 1.5 Å, and another search could end elsewhere."]}, "run_times": ["structure search with the learned potential PET-MAD and D3 (382 atoms): 1,943 s on 16 vCPUs (Intel Xeon).", "r²SCAN+rVV10 potentials and edges of a bulk crystal in our DFT code, 2 runs (28 to 36 atoms): 8 to 12 s each on 16 vCPUs (AMD EPYC).", "HSE06 band edges of a bulk crystal in our DFT code, 2 runs (28 to 36 atoms): 9 to 11 s each on 60 vCPUs (AMD EPYC).", "r²SCAN+rVV10 relaxation of a slab in our DFT code, 5 runs (112 to 382 atoms): 162 to 3,430 s each on 16 vCPUs (Intel Xeon).", "r²SCAN+rVV10 single point of a slab in our DFT code, 2 runs (382 atoms): 253 to 277 s each on 60 vCPUs (Intel Xeon).", "r²SCAN+rVV10 single point of a slab in our DFT code, 3 runs (112 to 270 atoms): 87 to 290 s each on 16 vCPUs (Intel Xeon)."]}